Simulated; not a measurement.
{"formula": "LaAgGa5", "space_group": "P4/mmm", "property": "Bader charges", "method": {"name": "r²SCAN, with Bader's analysis of the density", "program": "our DFT code", "known_error": "In our tests on over 100 crystals, our DFT code's and VASP's mean charges of an element differed by 0.01 e in the median, and by about 0.3 e at most, in perchlorates, where our DFT code's match a calculation with all the electrons."}, "notes": ["Sites are numbered by element in the order of the structure's list, and are given only where an element's atoms differ by 0.05 e or more.", "A Bader charge is not an oxidation state: in a salt it's usually smaller, and in an alloy it also counts how the atoms share the space.", "Our own script averages the atoms' charges, and gives any maximum of the density on a bond between two like atoms of a non-metal or metalloid to those atoms.", "Electrons between the atoms, as in an electride, count as an atom's unless the density has a maximum there."], "values": {"mean_charges_e": {"La": 1.27, "Ag": -0.6, "Ga": -0.13}, "charges_of_unlike_sites_e": {"Ga1": -0.35, "Ga2": -0.08}, "mean_basin_volumes_Å3": {"La": 21.3, "Ag": 20.0, "Ga": 20.8}}, "structure": {"cell": {"a": 4.543, "c": 7.038}, "sites": [["La", "1a", 0, 0, 0], ["Ag", "1b", 0, 0, 0.5], ["Ga", "1c", 0.5, 0.5, 0], ["Ga", "4i", 0, 0.5, 0.3002]], "relaxed_in": "r²SCAN", "starting_structure": "a guess, made by putting other elements into a known structure and scaling its cell"}, "ground_state": {"method": "r²SCAN", "program": "our DFT code", "energy_above_hull_meV_per_atom": 167, "magnetic_order": "none"}, "run_times": {"this_property": ["Our DFT code, r²SCAN single point with Bader charges (7 atoms, 640 k-points): 13 s on 4 vCPUs (AMD EPYC)."]}}